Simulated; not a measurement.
{"property": "ideal compressive strength", "host": "CoAl", "host_structure": "B2", "load": "compression along [1 1 0]", "series": ["Ideal strengths of B2 CoAl", "The ideal strength of B2 crystals in compression along [1 1 0]"], "definition": "The crystal is shortened along [1 1 0], which is z, with its atoms and the other five stresses relaxed. The stress and strain along z count as positive in compression. The x axis is along [0 0 1]. The ideal strength is the first peak of the true stress against the engineering strain, along a path that keeps the cell's periodicity and the symmetry that the load leaves. It is an upper bound for a crystal with no defects, and real ones usually fail far below it.", "method": "r²SCAN, PBEsol and RPBE each relaxed the crystal and followed its own path, in VASP 6.6.1 (a patched build), in a cell of 2 atoms with 6,750 k-points and Methfessel–Paxton smearing of 0.2 eV. All values are from plane waves to 600 eV and the PAW datasets Co_sv_GW and Al. Stresses were corrected for the basis's Pulay stress. An optimiser of ours relaxed whatever the load's symmetry leaves free, until what was left should change the stress by about 1% or 0.02 GPa, though a point, even the peak, can be some 6% high where the crystal is about to give way. The highest point was then nudged, within that symmetry, and relaxed again more tightly. A fall of under 2% or 0.12 GPa isn't counted as a peak. The peak is the highest calculated point, so its strain can be off by half a step, and its stress can be about 2% low. The runs had no spin. r²SCAN's path was tested near its highest stress, and further back if it was unstable there. The test took the phonons by finite displacements (Phonopy), at the 16 wavevectors of a supercell of 32 atoms with 216 k-points, and long waves in every direction from the elastic constants under that stress. It misses instabilities at other wavevectors, and any that has healed by that strain. Wavevectors are in the conventional cell's reciprocal vectors. There is no spin–orbit coupling, zero-point motion or temperature.", "known_errors": "Values of this sort haven't been checked against measurements. In a sample of cases, a finer k-mesh with less smearing moved most peaks by under 1%, but several metals' by up to 7%. Where a curve pauses, the mesh can also decide whether that pause counts as the first peak, and so change the value severalfold. Single points in a second code, our DFT code, on the same structures gave most peak stresses within 2%, and all over 1 GPa within 6%. A metal's first slope is less certain than its peak. ", "doubts": ["Some of these results are doubtful; see the notes after them."], "peak_stress_GPa": {"r2SCAN": 33.3, "PBEsol": 27.9, "RPBE": 25.0}, "agreement": "The methods span 8.3 GPa, or 29% of their mean size.", "strain_at_the_peak_percent": {"r2SCAN": 12.0, "PBEsol": 12.0, "RPBE": 12.0}, "how_the_path_ends": {"r2SCAN, PBEsol and RPBE": "The stress passes through a smooth peak."}, "earlier_instability": "In r²SCAN no tested phonon or long wave is clearly unstable at a strain of 10.0%, where the stress is 96% of its highest.", "peak_stress_over_modulus_under_this_load_r2SCAN": 0.094, "unstrained_crystal": {"space_group": "Pm-3m (221)", "conventional_cell_to_which_the_indices_refer": {"r2SCAN": {"a_ang": 2.82}, "PBEsol": {"a_ang": 2.824}, "RPBE": {"a_ang": 2.873}}, "modulus_under_this_load_from_the_elastic_constants_r2SCAN_GPa": 355, "the_same_from_a_parabola_through_the_path's_first_three_points_r2SCAN_GPa": 356, "structure_r2SCAN": {"cell_ang": [[0.0, 1.994, 1.994], [0.0, -1.994, 1.994], [2.82, 0.0, 0.0]], "atoms_ang": ["Co 0.000 0.000 0.000", "Al 1.410 0.000 1.994"]}}, "path_r2SCAN": {"columns": ["strain_percent", "stress_GPa", "energy_meV_per_atom", "volume_change_percent", "strain_along_x_percent", "strain_along_y_percent", "the_Co–Co_bond_that_stretches_most_ang"], "rows": ["0.0 | 0.0 | 0.0 | 0.0 | 0.0 | 0.0 | 2.82", "0.8 | 2.87 | 0.8 | -0.5 | 0.3 | 0.1 | 2.828", "2.0 | 7.25 | 5.2 | -1.1 | 0.8 | 0.1 | 2.842", "4.0 | 14.5 | 20.8 | -2.0 | 1.8 | 0.2 | 2.871", "6.0 | 21.3 | 46.7 | -2.7 | 3.3 | 0.2 | 2.912", "8.0 | 27.2 | 82.4 | -3.2 | 5.0 | 0.2 | 2.962", "10.0 | 32.0 | 126.5 | -3.5 | 7.0 | 0.2 | 3.017", "12.0 | 33.3 | 176.2 | -3.1 | 9.8 | 0.3 | 3.097", "13.0 | 32.9 | 202.0 | -2.8 | 11.5 | 0.3 | 3.143", "14.0 | 31.3 | 227.3 | -2.3 | 13.1 | 0.4 | 3.19"]}, "tests_of_stability_r2SCAN": {"columns": ["strain_percent", "lowest_phonon", "stiffness_of_the_softest_long_wave_GPa"], "rows": ["10.0 | 4.05 THz at q = (0, 0.5, 0.5) | 30.0"]}, "path_PBEsol_strain_percent_and_stress_GPa": "0.0 0.01; 0.8 2.51; 2.0 6.22; 4.0 12.3; 6.0 18.1; 8.0 23.1; 10.0 26.8; 12.0 27.9; 13.0 27.5; 14.0 26.4", "path_RPBE_strain_percent_and_stress_GPa": "0.0 -0.05; 0.8 2.19; 2.0 5.47; 4.0 10.9; 6.0 16.1; 8.0 20.6; 10.0 23.8; 12.0 25.0; 13.0 24.9; 14.0 24.1", "at_the_highest_stress_r2SCAN": {"space_group": "Cmmm (65)", "stresses_xx_yy_zz_yz_xz_xy_GPa_tension_positive": [-0.01, 0.0, -33.3, 0.0, 0.0, 0.0], "bonds_in_the_cell_with_their_lengths_unstrained_and_here_ang": ["1 Co–Co: 2.82 to 3.10", "1 Al–Al: 2.82 to 3.10", "4 Co–Al: 2.44 to 2.53", "4 Co–Al: 2.44 to 2.34", "2 Co–Co: 2.82 to 2.66", "2 Al–Al: 2.82 to 2.66"], "structure": {"cell_ang": [[0.0, 1.999, 1.755], [0.0, -1.999, 1.755], [3.097, 0.0, 0.0]], "atoms_ang": ["Co 0.000 0.000 0.000", "Al 1.549 0.000 1.755"]}}, "notes_on_the_results": {"doubts": ["At the highest stress, r²SCAN has a state with moments of up to 0.33 μB that is 8.1 meV an atom lower. On the same structure its stress is about 36.1 GPa, against 33.3 without spin.", "That order isn't included."]}, "run_times": ["r²SCAN relaxation of the crystal, in VASP (2 atoms): 185 s on 16 vCPUs (Intel Xeon).", "r²SCAN relaxations along the path, in VASP (2 atoms): 709 s on 16 vCPUs (Intel Xeon).", "r²SCAN single point at the peak, and a trial of moments, in VASP (2 atoms): 200 s on 16 vCPUs (AMD EPYC).", "r²SCAN phonons and stiffness of the unstrained crystal, in VASP (32 atoms): 1,684 s on 32 vCPUs (AMD EPYC).", "r²SCAN phonons and stiffness of the strained crystal, in VASP (32 atoms): 5,872 s on 32 vCPUs (AMD EPYC).", "PBEsol relaxation of the crystal, in VASP (2 atoms): 27 s on 16 vCPUs (Intel Xeon).", "PBEsol relaxations along the path, in VASP (2 atoms): 362 s on 16 vCPUs (Intel Xeon).", "RPBE relaxation of the crystal, in VASP (2 atoms): 32 s on 16 vCPUs (Intel Xeon).", "RPBE relaxations along the path, in VASP (2 atoms): 373 s on 16 vCPUs (AMD EPYC)."]}